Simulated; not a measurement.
{"film": "amorphous In–Ti oxide (In:Ti = 5:1)", "defect": "an oxygen vacancy", "series": "Oxygen vacancies in amorphous In–Ti oxide (In:Ti = 5:1), from site to site", "method": "Plane-wave PAW DFT in our DFT code, at the one k-point (¼, ¼, ¼) and at the film's own fixed lattice. r²SCAN found the structures, with the middle of a smooth cutoff at 330 eV in the searches and then at 540 eV. HSE06, DD-PBE0 and HISS are single points at those structures, at 510 eV. DD-PBE0 has 1/ε∞ = 0.24 of exact exchange, by the film's calculated ε∞, and HISS is a double range-separated hybrid. An even number of electrons was relaxed without spin, and then tested for a lower magnetic state in r²SCAN, but in the hybrids' single points only at saddles with a narrow gap, and where Ti has about a fifth or more of r²SCAN's highest filled level. \"HSE06, relaxed\" is no single point, but has each structure converged again in HSE06. At each charge DFT relaxed starting structures about the site, and for a full shell that stayed there a learned potential proposed more. The lowest form at the site was taken, which needn't be the lowest in the cell. Where hops were searched, it then settled, step by step, into any lower minimum that it reaches with its electrons kept, either over less than 0.2 eV or, if that minimum is no hop away, by a way no higher than its lowest hop. Values are for the settled form unless they say otherwise. No search was made for single electrons on one or two Ti ions, which r²SCAN may not hold. A vacancy lies at that O site of the perfect film which is left over when all O are matched to those by the least movement, so it can move while trapped electrons stay on some of the same metals. An ionised one often settles at another site, and its main level then includes that move. Annealing, which wasn't done, would let an ionised one find lower sites and the glass close up further about it, and so raise its levels. Where no other start held two electrons, some moved metals or an O by 1 to 3 Å to make room for them, and how fast such a form arises is unknown. A hop moves an O or H by over 1.5 Å to another site, or changes what an H is bonded to. It keeps any trapped electrons at every minimum and saddle on its way, and in r²SCAN has a barrier back of at least 0.15 eV. Its barrier is r²SCAN's highest saddle over the start, with no zero-point energy or correction for images. Where it has several, those within 0.1 eV of that one were tested too, and some lower ones, as where its prefactor is large. Its rate adds the waiting time over any of them that lengthens the wait by a quarter or more in some method. An untested one may still be the slowest. A rate is along that one way, and counts no time in any minimum but the start. A hop's end may fall further. A single hop may be undone, so these aren't the activation energies of diffusion. Climbing-image nudged elastic bands (NEBs) ran towards the likeliest neighbouring minima. A saddle was sought at each hump, and any that converged was relaxed down both sides, until saddles, or NEBs with no hump, joined the two ends, or a few rounds had run. The lowest hops found are given, with each sort of end in turn. Rates are from harmonic transition-state theory with quantum modes and no thermal expansion, times Skodje and Truhlar's tunnelling factor for a parabolic barrier. A prefactor is one saddle's rate divided by exp(−barrier/kT), so it includes the zero-point energy, which the barrier leaves out. Every method's rate has r²SCAN's prefactor, in which any other mode within 15 cm⁻¹ of zero counts as 15. The modes are the whole cell's, at the lower cutoff. Structures and charges are r²SCAN's. A metal counts as bonded to O and to H within 2.65 and 2.45 Å for In and 2.55 and 2.3 Å for Ti. A bond to O is broken or made if it passes that by 0.15 Å on both sides. Coordinates are in Å from the O, the vacant site, the H or the middle of two H.", "film's_making": "The film is modelled by 6 cubic and periodic cells of 155 atoms, with no surface and no hydrogen of their own. They're fully oxidised (In at +3, Ti at +4), so no cation dopes them, and they have no carriers. A learned potential cooled each from a melt, at 30 K/ps from 1,900 to 700 K, at no pressure. Its cations began mixed at random, and cells so small can't show whether they would separate. 1 more of this film's cells was dropped for beginning to crystallise. r²SCAN relaxed the cells to zero pressure, though a cube keeps a shear stress, mostly of 1 to 2 GPa, and aged them: it put a vacancy (neutral, and +2) or a proton at each O, or a hydride beside each metal atom, relaxed, undid that and relaxed again, and kept forms that were over 0.04 eV lower with no O–O or metal–metal bond. A wider search can still find lower ones. A sputtered or ALD film isn't made so, and its structure may differ.", "known_errors": "A random sample of defects was repeated, across some tens of amorphous oxides of In or Sn with various other cations. At the same structures, 55 r²SCAN barriers differed in VASP by 0.04 eV (root mean square; 5% of their mean). Against the RPA at the same structures, 227 barriers differed by 14% of their mean in r²SCAN, 8% in HSE06, 7% in DD-PBE0 and 18% in HISS (root mean squares). On average r²SCAN's were 7% lower, and HISS's 7% higher. The following tests are of the same methods in amorphous In–Ga–Zn oxides, and not in this film. At 34 sites r²SCAN's search was repeated with twice the effort and another seed. Of their 50 lowest barriers, 37 stayed within 0.05 eV. The rest moved by a median of 24%, and three several-fold, mostly as the defect began in another form. At the full cutoff and with opposite finite differences, 12 hops' r²SCAN prefactors moved by 0.08 of a decade (root mean square; 20%), but the harmonic approximation itself wasn't tested. Converged again in cells eight times as large, in r²SCAN at the lower cutoff, 61 barriers moved by 0.10 eV (root mean square; 12% of their mean), and most where the defect rearranges the film widely. Nine more had saddles whose filled level lay over r²SCAN's conduction edge or within 0.3 eV of it, and at least four of those ionised. Even with their electrons kept at the defect, the nine fell by 25% on average (17% in HSE06 at those structures), and two by over 75%. ", "lab_check": "Nothing that this method gives for defects in this film has been checked against measurements. Against six measured amorphous oxides with Sn or Mg, HSE06's gaps were on average 31% too narrow, and HISS's and DD-PBE0's 12 and 15% off (root mean squares). What follows is of the same method in oxides of In, Ga and Zn alone. We found no measured barrier or rate that is known to be this defect's, so these values are unchecked. Models of films' anneals and transistors' drift that were built on like calculations have missed their tests against measurements.", "cell": {"atoms": "In50 Ti10 O95", "side_Å": 12.64, "film's_density_g/cm³": 6.37}, "site": "cell 1, site 154 (In2Ti), an O that was chosen at random, apart from its cell's others", "charges": [{"charge": "+2", "start": {"vacant_O_site_in_the_perfect_film,_which_isn't_the_chosen_one": {"its_metals_(and_how_many_O_each_has)": "In at 2.02 Å (6 O), In at 2.06 Å (6 O), In at 2.12 Å (5 O)", "Bader_charge_e": -1.27, "electron's_potential_energy_over_the_mean_at_O_eV": 0.87}}, "search": "38 relaxations at neighbouring places, 71 NEBs and 75 saddles", "hops": [{"hop": "the vacancy moves", "saddles_on_the_way": 1, "film's_change": {"furthest_move": "O by 1.73 Å", "move_over_0.5_Å": "6 O and 1 In", "bonds_broken": "6 In–O and 1 Ti–O", "bonds_made": "4 In–O"}, "saddle": {"its_unstable_mode_moves_most": "O", "moving_O's_metals": "In at 2.01 Å (5 O), In at 2.02 Å (5 O), In at 2.23 Å (6 O)", "atoms_within_3.5_Å_of_the_moving_O_xyz": "O 0.00 0.00 0.00; In -1.01 -1.73 0.18; In -0.94 1.70 -0.54; In 1.64 1.11 1.03; O 1.29 -2.36 0.07; O -0.11 2.13 1.78; O -0.16 1.35 -2.51; O 1.52 -0.62 2.39; O 1.59 2.50 -0.65; O -0.86 -1.99 2.28; O 3.18 0.18 -0.07; O 2.14 -0.63 -2.29; In -0.40 -0.06 3.17; In 0.14 -0.53 -3.17; O -2.95 1.08 -0.75; Ti 2.74 -1.78 -0.81", "imaginary_wavenumber_cm⁻¹": 118}, "end": {"metals_about_the_emptied_site": "In3"}, "end_over_the_start_eV": {"r²SCAN": 0.06, "HSE06": -0.04, "DD-PBE0": -0.04, "HISS": -0.13, "HSE06, relaxed": -0.06}, "barrier_eV": {"r²SCAN": 0.3, "HSE06": 0.27, "DD-PBE0": 0.27, "HISS": 0.22, "HSE06, relaxed": 0.27}, "barrier's_range_across_methods": {"eV": 0.07, "percent_of_their_mean": 27}, "zero-point_change_eV": 0.01, "rates": {"100 °C": {"prefactor_THz": 1.7, "log10_of_the_rate_per_second": {"r²SCAN": 8.2, "HSE06": 8.6, "DD-PBE0": 8.6, "HISS": 9.2, "HSE06, relaxed": 8.6}, "range_in_decades": 1.0}, "250 °C": {"prefactor_THz": 1.8, "log10_of_the_rate_per_second": {"r²SCAN": 9.4, "HSE06": 9.7, "DD-PBE0": 9.7, "HISS": 10.1, "HSE06, relaxed": 9.7}, "range_in_decades": 0.7}, "400 °C": {"prefactor_THz": 1.9, "log10_of_the_rate_per_second": {"r²SCAN": 10.0, "HSE06": 10.3, "DD-PBE0": 10.3, "HISS": 10.6, "HSE06, relaxed": 10.3}, "range_in_decades": 0.5}}}, {"hop": "the vacancy moves", "saddles_on_the_way": 1, "film's_change": {"furthest_move": "O by 2.16 Å", "move_over_0.5_Å": "2 O and 1 In", "bonds_broken": "2 In–O", "bonds_made": "2 In–O"}, "saddle": {"its_unstable_mode_moves_most": "O", "moving_O's_metals": "In at 2.12 Å (5 O), In at 2.14 Å (6 O), In at 2.55 Å (6 O)", "atoms_within_3.5_Å_of_the_moving_O_xyz": "O 0.00 0.00 0.00; In 1.40 1.51 0.51; In 0.76 -1.42 1.41; In -2.45 -0.72 0.07; O -1.34 -1.78 1.53; O 1.82 0.38 2.15; O 2.19 1.32 -1.40; In 2.15 -0.65 -1.93; O -2.11 -1.13 -2.01; In -1.69 2.64 -0.47; O 0.34 3.19 -0.08; O 0.45 -0.80 -3.18; O -1.05 2.04 -2.43", "imaginary_wavenumber_cm⁻¹": 118}, "end": {"metals_about_the_emptied_site": "In3"}, "end_over_the_start_eV": {"r²SCAN": 0.1, "HSE06": 0.18, "DD-PBE0": 0.17, "HISS": 0.34, "HSE06, relaxed": 0.14}, "barrier_eV": {"r²SCAN": 0.62, "HSE06": 0.74, "DD-PBE0": 0.72, "HISS": 0.94, "HSE06, relaxed": 0.7}, "barrier's_range_across_methods": {"eV": 0.32, "percent_of_their_mean": 43}, "zero-point_change_eV": -0.04, "rates": {"100 °C": {"prefactor_THz": 10.0, "log10_of_the_rate_per_second": {"r²SCAN": 4.6, "HSE06": 3.1, "DD-PBE0": 3.2, "HISS": 0.3, "HSE06, relaxed": 3.6}, "range_in_decades": 4.3}, "250 °C": {"prefactor_THz": 8.9, "log10_of_the_rate_per_second": {"r²SCAN": 6.9, "HSE06": 5.9, "DD-PBE0": 6.0, "HISS": 3.9, "HSE06, relaxed": 6.2}, "range_in_decades": 3.1}, "400 °C": {"prefactor_THz": 8.5, "log10_of_the_rate_per_second": {"r²SCAN": 8.3, "HSE06": 7.4, "DD-PBE0": 7.5, "HISS": 5.9, "HSE06, relaxed": 7.7}, "range_in_decades": 2.4}}}, {"hop": "the vacancy moves", "saddles_on_the_way": 1, "film's_change": {"furthest_move": "O by 1.86 Å", "move_over_0.5_Å": "1 O", "bonds_broken": "1 In–O", "bonds_made": "1 In–O"}, "saddle": {"its_unstable_mode_moves_most": "O", "moving_O's_metals": "In at 1.97 Å (5 O), In at 2.01 Å (5 O)", "atoms_within_3.5_Å_of_the_moving_O_xyz": "O 0.00 0.00 0.00; In 1.01 -1.07 -1.30; In -0.36 1.25 1.53; In -0.27 -1.86 2.06; O -2.39 0.79 1.41; In -0.37 2.44 -1.53; O -0.77 -1.17 -2.56; O 0.41 -0.02 2.89; O 2.16 1.89 1.22; O -0.80 2.99 0.51; O 3.02 -1.07 -0.37; O -2.37 1.72 -1.75; O 0.81 -3.19 -1.10", "imaginary_wavenumber_cm⁻¹": 222}, "end": {"metals_about_the_emptied_site": "In4"}, "end_over_the_start_eV": {"r²SCAN": 0.41, "HSE06": 0.39, "DD-PBE0": 0.39, "HISS": 0.45, "HSE06, relaxed": 0.41}, "barrier_eV": {"r²SCAN": 0.88, "HSE06": 0.93, "DD-PBE0": 0.93, "HISS": 1.03, "HSE06, relaxed": 0.94}, "barrier's_range_across_methods": {"eV": 0.15, "percent_of_their_mean": 16}, "zero-point_change_eV": -0.02, "rates": {"100 °C": {"prefactor_THz": 6.4, "log10_of_the_rate_per_second": {"r²SCAN": 0.9, "HSE06": 0.2, "DD-PBE0": 0.2, "HISS": -1.2, "HSE06, relaxed": 0.1}, "range_in_decades": 2.0}, "250 °C": {"prefactor_THz": 6.0, "log10_of_the_rate_per_second": {"r²SCAN": 4.3, "HSE06": 3.8, "DD-PBE0": 3.8, "HISS": 2.8, "HSE06, relaxed": 3.7}, "range_in_decades": 1.4}, "400 °C": {"prefactor_THz": 5.9, "log10_of_the_rate_per_second": {"r²SCAN": 6.2, "HSE06": 5.8, "DD-PBE0": 5.8, "HISS": 5.0, "HSE06, relaxed": 5.7}, "range_in_decades": 1.1}}}]}, {"charge": "0", "start": {"vacant_O_site_in_the_perfect_film": {"its_metals_(and_how_many_O_each_has)": "Ti at 1.81 Å (6 O), In at 2.15 Å (5 O), In at 2.28 Å (6 O)", "Bader_charge_e": -1.2, "electron's_potential_energy_over_the_mean_at_O_eV": -0.33}, "trapped_electrons": {"of_the_highest_filled_level": "In with 4 O has 22% (and gains 0.73 e), In with 5 O has 8% (and gains 0.27 e), Ti with 5 O has 7% (and gains 0.12 e)", "closest_of_those_metals": "In–In at 2.92 Å, against 3.16 in the perfect film"}}, "search": "15 relaxations at neighbouring places, 25 NEBs and 29 saddles", "ionising": "It can give electrons to the conduction band. In r²SCAN the lowest such way found has its top 0.44 eV over the start. That is only an upper bound, and has no rate, since the band lies well over its true edge at this k-point. That way is lower than any hop that was found at this charge, so in r²SCAN it would probably ionise first.", "hops": [{"hop": "the vacancy moves", "saddles_on_the_way": 3, "at_the_highest": "a rearrangement on the way", "film's_change": {"furthest_move": "O by 2.11 Å", "move_over_0.5_Å": "6 O, 3 In and 1 Ti", "bonds_broken": "6 In–O and 1 Ti–O", "bonds_made": "5 In–O and 1 Ti–O"}, "saddle": {"its_unstable_mode_moves_most": "In", "moving_O's_metals": "Ti at 1.88 Å (5 O), In at 2.19 Å (6 O), In at 2.32 Å (6 O)", "atoms_within_3.5_Å_of_the_moving_O_xyz": "O 0.00 0.00 0.00; Ti -1.22 0.96 1.06; In 1.99 0.84 -0.35; In 0.02 -2.28 0.43; O -1.85 1.86 -0.71; In -0.54 1.55 -2.22; O -2.04 -1.70 0.78; O 1.47 1.00 -2.33; O -0.31 0.33 2.90; O 2.84 -0.97 0.14; O -0.42 2.68 1.37; O 2.25 1.45 1.62; O -0.83 -2.75 -1.43; O 1.28 -2.26 2.03; O -2.89 0.68 1.63", "imaginary_wavenumber_cm⁻¹": 66}, "end": {"trapped_electrons": {"of_the_highest_filled_level": "In with 4 O has 22% (and gains 0.68 e), In with 5 O has 13% (and gains 0.35 e)", "closest_of_those_metals": "In–In at 2.82 Å, against 3.35 in the perfect film"}, "metals_about_the_emptied_site": "In3"}, "end_over_the_start_eV": {"r²SCAN": -0.45, "HSE06": -0.62, "DD-PBE0": -0.61, "HISS": -0.8, "HSE06, relaxed": -0.62}, "barrier_eV": {"r²SCAN": 0.77, "HSE06": 0.77, "DD-PBE0": 0.76, "HISS": 0.76, "HSE06, relaxed": 0.77}, "barrier's_range_across_methods": {"eV": 0.01, "percent_of_their_mean": 1}, "zero-point_change_eV": -0.01, "other_saddles_that_slow_it": [{"over_r²SCAN's_highest_eV": {"r²SCAN": -0.03, "HSE06": -0.13, "DD-PBE0": -0.13, "HISS": -0.16}, "imaginary_wavenumber_cm⁻¹": 118, "zero-point_change_eV": 0.04, "prefactor_THz": {"100 °C": 2.3, "250 °C": 3.0, "400 °C": 3.4}}], "rates": {"100 °C": {"prefactor_THz": 32.0, "log10_of_the_rate_per_second": {"r²SCAN": 2.3, "HSE06": 3.0, "DD-PBE0": 3.1, "HISS": 3.2, "HSE06, relaxed": 3.1}, "range_in_decades": 0.9}, "250 °C": {"prefactor_THz": 33.0, "log10_of_the_rate_per_second": {"r²SCAN": 5.3, "HSE06": 5.9, "DD-PBE0": 5.9, "HISS": 6.1, "HSE06, relaxed": 5.9}, "range_in_decades": 0.8}, "400 °C": {"prefactor_THz": 33.0, "log10_of_the_rate_per_second": {"r²SCAN": 6.9, "HSE06": 7.5, "DD-PBE0": 7.5, "HISS": 7.6, "HSE06, relaxed": 7.5}, "range_in_decades": 0.7}}, "notes": ["Its rates count the other saddle given too, while the barrier and the prefactor beside them are those of r²SCAN's highest alone. A height over it is from single points at both saddles, as the search left them, with spin tested only at a narrow gap. Relaxed HSE06 takes HSE06's."]}], "notes": ["The search went on past any minimum in which its electrons stayed on the same two metals, or in the same lone pair of a Sn, Sb or Ge, and counted that as its own site."]}], "note_on_the_runs": "A run of rough relaxations has up to four, with the time of all and the steps of the longest.", "run_times": ["rough r²SCAN relaxations of a search, in our DFT code, 19 runs (154 atoms): 108 to 1,072 s each on 4 vCPUs (AMD EPYC, AMD EPYC 9755, Intel Xeon).", "rough r²SCAN bands, with their saddles and descents, in our DFT code, 96 runs (154 atoms): 132 to 5,524 s each on 4 vCPUs (AMD EPYC, AMD EPYC 9755, Intel Xeon).", "r²SCAN saddle search and single point, in our DFT code, 5 runs (154 atoms): 350 to 839 s each on 8 vCPUs (AMD EPYC 9755, Intel Xeon).", "single points in HSE06, DD-PBE0, HISS, with the search for lower states, in our DFT code, 8 runs (154 atoms): 40 to 155 s each on one H100.", "HSE06 saddle search and single point, in our DFT code, 4 runs (154 atoms): 29 to 67 s each on one H100.", "r²SCAN relaxation and single point, in our DFT code, 4 runs (154 atoms): 258 to 671 s each on 8 vCPUs (AMD EPYC, AMD EPYC 9755, Intel Xeon).", "HSE06 relaxation and single point, in our DFT code, 4 runs (154 atoms): 23 to 26 s each on one H100.", "the whole cell's rough r²SCAN force constants, by finite differences, in our DFT code, 7 runs (154 atoms): 145 to 177 s each on one H100.", "single points in r²SCAN, HSE06, DD-PBE0, HISS, with the search for lower states, in our DFT code, 4 runs (154 atoms): 48 to 147 s each on one H100."]}